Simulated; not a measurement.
{"formula": "Sr6GeO8", "space_group": "Fm-3m", "property": "elastic stiffness", "method": {"name": "r²SCAN, from the stresses under strains of about 1% with the atoms relaxed, at 0 K", "program": "dft", "known_error": "In our tests of r²SCAN on semiconductors and insulators without moments, the bulk modulus was typically 6% from the measured one (167 crystals), and the shear modulus 4%, mostly too high (57)."}, "notes": ["The constants are the independent ones, in Voigt's notation.", "The first three moduli are a polycrystal's, as Hill's means of Reuss's and Voigt's bounds, and they give the sound speeds and the Debye temperature. The hydrostatic bulk modulus is a single crystal's, in the limit of zero pressure. The minimum conductivity is Cahill's estimate of what vibrations alone would carry in the same solid fully disordered, at high temperature, and isn't the crystal's.", "An elastically stable crystal can still have unstable vibrations.", "The remaining notes are on the crystal's structure and ground state.", "The gap in r²SCAN is typically 20 to 30% too narrow, by our tests."], "values": {"bulk_modulus_GPa": 97.4, "shear_modulus_GPa": 58.5, "young_modulus_GPa": 146, "poisson_ratio": 0.25, "elastically_stable": true, "elastic_constants_GPa": {"C11": 185, "C12": 53.6, "C44": 54.2}, "density_g_per_cm3": 4.8, "hydrostatic_bulk_modulus_GPa": 97.4, "bulk_modulus_bounds_GPa": [97.4, 97.4], "shear_modulus_bounds_GPa": [58.3, 58.8], "universal_anisotropy_index": 0.04, "bulk_over_shear_modulus": 1.66, "young_moduli_along_x_y_z_GPa": [161, 161, 161], "linear_compressibilities_along_x_y_z_per_TPa": [3.42, 3.42, 3.42], "longitudinal_sound_speed_km_per_s": 6.04, "transverse_sound_speed_km_per_s": 3.49, "mean_sound_speed_km_per_s": 3.88, "debye_temperature_K": 451, "minimum_lattice_thermal_conductivity_W_per_m_K": 1.1}, "structure": {"cell": {"a": 10.017}, "sites": [["Sr", "24d", 0, 0.25, 0.25], ["Ge", "4a", 0, 0, 0], ["O", "8c", 0.25, 0.25, 0.25], ["O", "24e", 0.1994, 0, 0]], "relaxed_in": "r²SCAN", "starting_structure": "a guess, made by putting other elements into a structure that a learned potential had relaxed, and scaling its cell"}, "ground_state": {"method": "r²SCAN", "program": "dft", "energy_above_hull_meV_per_atom": 143, "magnetic_order": "none"}, "run_times": {"this_property": ["r²SCAN relaxation in a fixed cell for the elastic constants, 2 runs (15 atoms, 4×4×4 k-mesh, 4 steps): 9 to 11 s each on 16 vCPUs (AMD EPYC)."]}}